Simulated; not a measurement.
{"title": "Diffusion of P through TiC, as an interstitial", "series": ["Light impurities in TiC, between the sites", "P in conducting carbides, between the sites"], "method": "Plane-wave PAW DFT in VASP 6.6.1, in a neutral periodic cell of the ideal crystal, of fixed size, with no spin–orbit coupling. The supercells have no spin, though PBEsol tested the guest's main structures for a moment. The learned potentials PET-OMat-S 1.0 and PET-MAD-S 1.6 proposed structures and shaped the optimiser's steps, and give none of the values. r²SCAN relaxed them with quicker settings: a coarse 2×2×2 k-mesh, a smearing of 0.2 eV, a cutoff of 400 eV, and softer PAW datasets, some with fewer semicore shells. Those also gave the guest's force constants, by central differences with the host held still. Its final energies are single points at 500 eV, with the recommended or harder datasets, on a 5×5×5 mesh in the coarse mesh's density (Harris's energy), extrapolated from a smearing of 0.1 eV to none. For those each structure was given any symmetry that it had within 0.1 Å, and stretched to those datasets' lattice, which was relaxed at 800 eV. r²SCAN+rVV10, PBEsol and RPBE gave single points at those structures on the coarse mesh, stretched to each one's own lattice (for r²SCAN+rVV10 only to first order, by the pressure), and take r²SCAN's correction for the mesh and its force constants. Each relaxed its own gases and elements.", "search": "Between them the potentials found 33 forms and tried 169 paths. r²SCAN's runs on those that could matter numbered 37 for single points, 2 for relaxations and 1 for searches for saddles. Each new saddle that converged was followed down to its ends. Twenty random cases were searched again, harder and from another seed but with the same potentials. They gave no path that was over 0.02 eV (1%) lower. The guest may push out a host atom that stays near, but the crystal has no other defect. In a real film, grain boundaries are often much faster than the lattice.", "definitions": "A migration barrier is the highest saddle of the lowest path found on which the guest can travel without end in those directions, over its lowest form. Directions are on the conventional cell's three axes. The diffusivity is a lone interstitial's, from harmonic transition-state theory for each hop found, summed over the crystal's network of them. It counts only the guest's own vibrations, and leaves out the host's, tunnelling, recrossing, expansion, melting and changes of phase. The theory fails where a barrier is under a few kT, and an error of 0.1 eV is 0.75 decades at 400 °C. The activation energy and D₀ are those of the tangent to ln D against 1/kT. The permeability is the interstitials' steady flux times a film's thickness, with 1 bar of each named gas on one side and no guest on the other. It assumes a dilute solution, surfaces in equilibrium with the gases, and that no compound of the guest forms, so under a reactive gas it's only a coefficient, to be scaled down to the guest's real activity. A relaxation volume is the defect's swelling of the crystal at a fixed shape: the rise in the cell's pressure times its volume, over the bulk modulus for an even scaling of the perfect crystal. A free crystal's can differ much where the crystal is anisotropic or its atoms shift under pressure, and a small one even in sign. The strain energy is roughly what the even swelling would release, and hasn't been taken off.", "known_errors": "We found no sound measurement for this sort of guest and host, so these values are unchecked. In tests, a still finer mesh moved barriers by up to 0.04 eV (3%) in eight cases, harder datasets at 600 eV by up to 0.01 eV (1%) in six, and a self-consistent density by as much in five. The fine mesh's own correction can be 0.2 eV (about 10%), so the path that the coarse one chose may not be quite the lowest. The cell's size wasn't tested. Relaxation volumes come from the coarse mesh, and were up to 12% off for five interstitials, and probably about 20% for copper's vacancy, though one doubtful test gave 50%. A hop that seemed to lie well under the highest had only one single point, which can miss its top.", "doubts": ["Some of these results are doubtful; see the notes after them."], "host": {"name": "TiC", "structure": "rock salt", "space_group": "Fm-3m (225)", "r²SCAN lattice constants, Å": [4.333, 4.333, 4.333], "r²SCAN bulk modulus, under a uniform stretch with no relaxation, GPa": 262, "supercell": "128 sites, about 12 Å or more from their images", "formation energy, eV per atom": {"r²SCAN": -1.03, "r²SCAN+rVV10": -1.05, "PBEsol": -0.92, "RPBE": -0.87}, "r²SCAN mean Bader charges, e": {"Ti": 1.76, "C": -1.76}}, "traps": "In r²SCAN, the C vacancy binds this guest by 3.99 eV. In r²SCAN, the Ti vacancy binds this guest by 5.57 eV. That vacancy isn't a plain one: when alone a host atom leaves its site, and with the guest a host atom leaves its site. With vacancies in equilibrium, r²SCAN has at most about 10^-22 of the guests as interstitials at 400 °C. So a measured diffusivity would be that much lower, unless the guest moves faster with vacancies, which wasn't calculated. Such traps lower the effective diffusivity, but not the steady permeation by interstitials.", "values": {"migration barrier in all three dimensions, eV": {"static": {"r²SCAN": 3.41, "r²SCAN+rVV10": 3.44, "PBEsol": 3.71, "RPBE": 3.4}, "with zero-point energies": {"r²SCAN": 3.4, "r²SCAN+rVV10": 3.44, "PBEsol": 3.71, "RPBE": 3.4}}, "agreement": "r²SCAN, r²SCAN+rVV10, PBEsol and RPBE put the lowest static barrier from 3.40 to 3.71 eV, a spread of 9% of r²SCAN's value.", "diffusivity": {"log₁₀ D, with D in m²/s": {"100 °C": {"r²SCAN": -53.4, "r²SCAN+rVV10": -53.8, "PBEsol": -57.6, "RPBE": -53.3}, "400 °C": {"r²SCAN": -32.9, "r²SCAN+rVV10": -33.1, "PBEsol": -35.2, "RPBE": -32.8}, "800 °C": {"r²SCAN": -23.3, "r²SCAN+rVV10": -23.5, "PBEsol": -24.8, "RPBE": -23.3}}, "activation energy at 400 °C, eV": {"r²SCAN": 3.41, "r²SCAN+rVV10": 3.44, "PBEsol": 3.72, "RPBE": 3.4}, "log₁₀ D₀ at 400 °C, with D₀ in m²/s": {"r²SCAN": -7.3, "r²SCAN+rVV10": -7.3, "PBEsol": -7.3, "RPBE": -7.3}}, "log₁₀ of the permeability, in atoms m⁻¹ s⁻¹": {"under P₂": {"100 °C": {"r²SCAN": -72.7, "r²SCAN+rVV10": -71.5, "PBEsol": -68.8, "RPBE": -72.1}, "400 °C": {"r²SCAN": -32.4, "r²SCAN+rVV10": -31.7, "PBEsol": -30.2, "RPBE": -32.1}, "800 °C": {"r²SCAN": -13.7, "r²SCAN+rVV10": -13.2, "PBEsol": -12.3, "RPBE": -13.5}}, "under PH₃ and H₂": {"100 °C": {"r²SCAN": -79.0, "r²SCAN+rVV10": -77.8, "PBEsol": -76.5, "RPBE": -76.3}, "400 °C": {"r²SCAN": -33.5, "r²SCAN+rVV10": -32.8, "PBEsol": -32.1, "RPBE": -32.0}, "800 °C": {"r²SCAN": -12.2, "r²SCAN+rVV10": -11.8, "PBEsol": -11.4, "RPBE": -11.3}}}}, "the lowest form, in r²SCAN": {"form": "The guest is on a site of C, 0.1 Å from its centre. An atom of C (1.9 Å from the guest) lies off the sites, or shares one.", "guest's nearest atoms' distances, Å": {"C": [1.88], "Ti": [2.33, 2.33, 2.35, 2.35, 2.39, 2.4]}, "guest's Bader charge, e": -0.65, "guest's Bader volume, Å³": 14.6, "quanta of the guest's vibrations, meV": [51, 54, 58], "relaxation volume, Å³": 16.1, "strain energy of the fixed cell, eV": 0.16, "atoms around the guest (x y z from it, Å)": "C 0.92 0.92 1.36; Ti -2.33 -0.02 -0.10; Ti -0.02 -2.33 -0.10; Ti 0.01 2.34 -0.20; Ti 2.34 0.01 -0.20; Ti 0.00 0.00 -2.39; Ti -0.27 -0.27 2.37; C 0.10 2.00 2.02; C 2.00 0.10 2.02; C 2.17 -2.18 -0.11; C -2.18 2.17 -0.11; C -2.26 -0.04 2.10; C -0.04 -2.26 2.10; C -2.19 -2.19 -0.10; C -0.01 -2.18 -2.27; C -2.18 -0.01 -2.27; C 2.18 -0.01 -2.29; C -0.01 2.18 -2.29; C 2.25 2.25 -0.18"}, "the highest saddle for travel in all three dimensions, in r²SCAN": {"on a hop in which": "the guest moves 2.16 Å", "form": "The guest lies 1.24 Å from the nearest site, which is one of Ti. Site with no atom of its own within 0.7 Å: Ti (1.2 Å from the guest). An atom of Ti (2.0 Å from the guest) lies off the sites, or shares one.", "guest's nearest atoms' distances, Å": {"C": [1.68, 1.68], "Ti": [2.03]}, "guest's Bader charge, e": 1.19, "guest's Bader volume, Å³": 8.5, "quanta of the guest's vibrations across the path, meV": [78, 82], "relaxation volume, Å³": 18.4, "strain energy of the fixed cell, eV": 0.21, "atoms around the guest (x y z from it, Å)": "C -1.46 0.00 -0.84; C 0.84 0.00 1.46; Ti 1.44 0.00 -1.44; Ti -1.55 0.00 1.55; C 0.91 -2.09 -0.91; C 0.91 2.09 -0.91; Ti -1.32 -2.20 -0.88; Ti 0.88 -2.20 1.32; Ti -1.32 2.20 -0.88; Ti 0.88 2.20 1.32; C -1.33 2.17 1.33; C -1.33 -2.17 1.33; Ti -1.29 0.00 -3.11; Ti 3.11 0.00 1.29; C 0.88 0.00 -3.28; C 3.28 0.00 -0.88"}, "path": {"about": "These hops can be repeated without end, with any steps between forms that differ by under 0.35 Å, which are taken to have no barrier and aren't listed. Energies here are r²SCAN's with the quicker settings, which can be 0.1 eV or more off, over form A, which is the lowest. A form with no energy wasn't fully relaxed in DFT, and its shape may be a learned potential's. A is in none of these hops, so the barrier includes their forms' height over it, and reaching them from A may cost more.", "forms": {"A": {"energy, eV": 0.0, "form": "The guest is on a site of C, 0.1 Å from its centre. An atom of C (1.9 Å from the guest) lies off the sites, or shares one.", "guest's nearest atoms' distances, Å": {"C": [1.88], "Ti": [2.33, 2.33, 2.35, 2.35, 2.39, 2.4]}}, "B": {"energy, eV": null, "form": "The guest lies 1.87 Å from the nearest site, which is one of Ti.", "guest's nearest atoms' distances, Å": {"C": [1.78, 1.78, 1.78, 1.79], "Ti": [2.26, 2.26, 2.26, 2.26]}}}, "hops": [{"from": "B", "to": "B", "in which": "the guest moves 2.16 Å", "top, eV": 3.36}]}, "notes_on_the_results": {"doubts": ["In the lowest interstitial at least one of the host's atoms has left its own site, which may take a high barrier. The values assume that such an atom stays near, though it may go off altogether and leave the guest with a vacancy. By the quicker settings, the guest in the undisturbed crystal lies about 0.7 eV higher, and would have a higher solution energy, a stronger binding to vacancies and perhaps a lower barrier, by up to that much.", "So high a barrier has many rival paths, and may be too high."]}, "run_times": ["a perfect crystal, relaxed in r²SCAN in VASP, 4 runs (2 atoms): 58 to 251 s each on 32 vCPUs (AMD EPYC).", "a perfect crystal, relaxed in PBEsol in VASP, 3 runs (2 atoms): 49 to 151 s each on 32 vCPUs (AMD EPYC, Intel Xeon).", "a perfect crystal, relaxed in RPBE in VASP, 3 runs (2 atoms): 35 to 138 s each on 32 vCPUs (AMD EPYC, Intel Xeon).", "a perfect crystal, relaxed in r²SCAN+rVV10 in VASP, 3 runs (2 atoms): 68 to 262 s each on 32 vCPUs (AMD EPYC, Intel Xeon).", "a reference gas, relaxed in r²SCAN in VASP, with its vibrations, 3 runs (2 to 4 atoms): 186 to 377 s each on 16 vCPUs (AMD EPYC).", "a reference gas, relaxed in PBEsol in VASP, with its vibrations, 3 runs (2 to 4 atoms): 65 to 195 s each on 16 vCPUs (AMD EPYC, Intel Xeon).", "a reference gas, relaxed in RPBE in VASP, with its vibrations, 3 runs (2 to 4 atoms): 90 to 153 s each on 16 vCPUs (AMD EPYC).", "a reference gas, relaxed in r²SCAN+rVV10 in VASP, with its vibrations, 3 runs (2 to 4 atoms): 446 to 859 s each on 16 vCPUs (AMD EPYC).", "single points in r²SCAN and r²SCAN+rVV10 in VASP, with Bader charges by critic2, and r²SCAN's levels on the fine mesh, 3 runs (128 to 129 atoms): 2,370 to 5,964 s each on 32 vCPUs (AMD EPYC).", "a PBEsol single point in VASP, on the coarse mesh, 3 runs (128 to 129 atoms): 871 to 1,112 s each on 16 vCPUs (AMD EPYC, Intel Xeon).", "a RPBE single point in VASP, on the coarse mesh, 3 runs (128 to 129 atoms): 947 to 1,119 s each on 16 vCPUs (AMD EPYC, Intel Xeon).", "a search for forms and paths with the learned potential PET-OMat-S 1.0, which only proposes structures (129 atoms): 653 s on 8 vCPUs (Intel Xeon).", "a search for forms and paths with the learned potential PET-MAD-S 1.6, which only proposes structures (129 atoms): 2,638 s on 8 vCPUs (AMD EPYC).", "the choice of the next runs, with any further paths from the learned potential PET-OMat-S 1.0, 7 runs: 3 to 19 s each on 4 vCPUs (AMD EPYC, Intel Xeon).", "a r²SCAN single point in VASP, to screen a proposed structure, 37 runs (129 atoms): 553 to 2,216 s each on 16 vCPUs (AMD EPYC, Intel Xeon).", "a r²SCAN relaxation in VASP, with the guest's force constants, 2 runs (129 atoms): 2,119 to 2,312 s each on 32 vCPUs (AMD EPYC).", "a r²SCAN search for a saddle in VASP, with the guest's force constants and a descent to its ends (129 atoms): 5,225 s on 32 vCPUs (AMD EPYC).", "PBEsol single points in VASP, with and without spin, 2 runs (129 atoms): 1,661 to 1,861 s each on 16 vCPUs (AMD EPYC, Intel Xeon)."]}